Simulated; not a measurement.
{"formula": "CsLiGd2O4", "space_group": "Cmcm", "property": "magnetic ordering temperature, exchange couplings and magnons", "method": {"name": "r²SCAN fit to collinear orders' energies, with a classical Monte Carlo", "program": "The DFT code and UppASD 6.0.2", "known_error": "Our tests had too few crystals with such spins to give its error."}, "notes": ["These values belong to the calculated collinear order, which may well not be the real one, and another order would have others.", "The couplings are from the energies of collinear orders, with the relaxed crystal held. 13 runs were made, in cells of up to 32 atoms. The k-meshes have 16 to 48 points.", "The model leaves out anisotropy, which can hold a collinear order against a small gain.", "The Curie–Weiss temperature is much rougher than an ordering temperature, and can have the wrong sign where couplings compete.", "A coupling's neighbours are the number of such pairs that an atom of its first site has, on average.", "With the same couplings, quantum spins S would have mean-field and Curie–Weiss temperatures (S + 1)/S times as large as these classical ones.", "The model leaves out the spins' dipolar energy, which matters where they order at a few kelvin.", "The remaining notes are on the crystal's structure and ground state.", "The gap in r²SCAN is typically 20 to 30% too narrow, by our tests.", "r²SCAN can choose the wrong magnetic order, or give one to a crystal that really has none."], "caution": "Some of these results are doubtful; see the notes after them.", "values": {"neel_temperature_K": null, "mean_field_temperature_K": null, "curie_weiss_temperature_K": -19, "model_keeps_the_order": false, "magnon_bandwidth_meV": null, "mean_spins_with_what_they_induce_μB": {"Gd": 7.0}, "chief_couplings": [{"pair": "Gd–Gd", "distance_Å": 3.52, "neighbours": 1, "spins": "opposed", "J_meV": 0.18}, {"pair": "Gd–Gd", "distance_Å": 3.56, "neighbours": 2, "spins": "opposed", "J_meV": -1.5}, {"pair": "Gd–Gd", "distance_Å": 3.56, "neighbours": 2, "spins": "parallel", "J_meV": -0.69}, {"pair": "Gd–Gd", "distance_Å": 4.54, "neighbours": 1, "spins": "opposed", "J_meV": -0.27}, {"pair": "Gd–Gd", "distance_Å": 5.0, "neighbours": 2, "spins": "opposed", "J_meV": -0.23}, {"pair": "Gd–Gd", "distance_Å": 6.28, "neighbours": 4, "spins": "parallel", "J_meV": -0.01}]}, "structure": {"cell": {"a": 3.55, "b": 12.047, "c": 11.811}, "sites": [["Cs", "4c", 0, 0.0987, 0.25], ["Li", "4c", 0, 0.8167, 0.25], ["Gd", "8f", 0, 0.3652, 0.0577], ["O", "4a", 0, 0, 0], ["O", "4c", 0, 0.3895, 0.25], ["O", "8f", 0, 0.2466, 0.5974]], "relaxed_in": "r²SCAN", "starting_structure": "a guess, made by putting other elements into another crystal's structure, and relaxing or resizing it with learned potentials"}, "ground_state": {"method": "r²SCAN", "program": "dft", "energy_above_hull_meV_per_atom": 0, "magnetic_order": "antiferromagnetic"}, "notes_on_the_results": {"notes": ["They are fitted to E = −Σ J e·e over pairs of unit vectors, so a positive J favours parallel spins. There are 7 couplings, out to 6.3 Å, which take in those of longer bonds. Of the couplings, 1 is too small to tell from none, and taken as none. The fit has no separate term for one bond within that reach, at 6.16 Å, so its coupling is either missing or taken in by others. The model lacks a coupling between spins two steps apart along a row of neighbours, at 7.1 Å, which no order in a merely doubled cell can show. The fit misses the energies by 0.01 meV per spin, where those energies span 3.6 meV per spin. One of the orders lies 0.08 meV per spin below the calculated order.", "All of one atom's couplings add up to: Gd +2.14 meV. In such a sum each counts as positive where it favours this order. In the model, parallel spins lie 3.6 meV per spin above this order, with the structure held.", "Cooled in UppASD, the model ends in a spiral or canted state, 0.39 meV per spin below this order. That gain is 26.6% of the cooled state's energy. In that state the Gd–Gd pairs at 3.56 Å that are parallel in this order have a mean cosine of −0.65, and the Gd–Gd pairs at 3.56 Å that are opposed in this order have a mean cosine of −0.42.", "In a classical Monte Carlo (UppASD) the cooled state orders at 4.6 K, against 11 K in mean field. Since that state isn't the collinear order that was calculated, neither of its temperatures is given as a value."]}, "run_times": {"this_property": ["r²SCAN single point, 8 runs (spin-polarised): from 42 s (16 atoms, 48 k-points) to 91 s (32 atoms, 16 k-points) on 4 vCPUs (Intel Xeon), summing to 8.0 min.", "r²SCAN single point, 5 runs (32 atoms, 18 k-points, spin-polarised): 8 to 18 s each on 16 vCPUs, summing to 71 s.", "UppASD, classical Heisenberg Monte Carlo temperature scan with the model's ground state (4 spins and 24 couplings per cell, supercells of some thousands of spins): 20 s on 16 vCPUs (Intel Xeon).", "Together these used 56 vCPU-minutes."]}}